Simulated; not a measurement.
{"series": "Reactions of TaF5 in the gas: exchange at Ta–F", "what_changes": "the other molecule", "about": "These values are gathered from the members' own records, and the series may have further members that aren't given here. A pair of members is compared in the methods that have both. The methods disagree on it if two put it in opposite orders, each by more than any stated margin, and it's otherwise too close to tell if one is within that margin. Signs are counted likewise. A percentage is null where the mean size is within the margin. Agreement between methods doesn't show that they're right.", "quantities": [{"quantity": "the reaction's enthalpy at 298 K, in kJ/mol", "methods_and_checks": ["Single points in def2-TZVPD in PySCF, on ωB97X-D3(BJ) structures (or in a few cases ωB97X-V's) that the learned potential OrbMol-v2 proposed, with harmonic thermal terms. Each is one reaction of free molecules in the gas, which was listed by rule, and the pair may react faster in another way. Against measurements on small molecules, ωB97M-V missed three of our five marks. Its reaction enthalpies are off by 7 kJ/mol on average (8%) in 27 cases with no transition metal, which passed, and by 20 (24%) in 14 with one, which missed. Its 16 rates of abstraction are off threefold on average, which passed. Its 12 other rates are off twentyfold, and their changes between like cases by 106%, which missed. The worst are its only two of transition metals: Ti(NMe2)4 with NH3 is ten million times too slow, for no known reason, and Fe(CO)4 with H2, which changes spin, 20,000 times too fast. Its 20 activation energies are off by 7 kJ/mol (42%), which missed. In that order CCSD(T), which lacks that Ti case, is off by 6%, 16%, elevenfold, eightfold and 21%. Four more cases have no calculated rate. Nearly all the rates are of silanes and germanes, and none is of Mo, W, Ru, Rh or Ir, nor of an exchange between centres, a silylation, an addition to an oxo or a transfer of O."], "members": [{"member": "TaF5 + (CH3)2NNH2 → Ta(CH3N(CH3)NH)F4 + HF", "note": "Its own record has doubts.", "ωB97M-V": 16.3, "PW6B95-D3(BJ)": 11.9, "PBE0-D3(BJ)": 14.3, "r²SCAN-D4": 25.4}, {"member": "TaF5 + (CH3)3CNH2 → Ta((CH3)3CNH)F4 + HF", "note": "Its own record has doubts.", "ωB97M-V": 50.0, "PW6B95-D3(BJ)": 47.3, "PBE0-D3(BJ)": 47.1, "r²SCAN-D4": 59.5}, {"member": "TaF5 + Al(C2H5)3 → Ta(C2H5)F4 + Al(C2H5)2F", "ωB97M-V": -43.1, "PW6B95-D3(BJ)": -46.9, "PBE0-D3(BJ)": -42.3, "r²SCAN-D4": -40.3}, {"member": "TaF5 + Al(CH3)2Cl → TaClF4 + Al(CH3)2F", "note": "Its own record has doubts.", "ωB97M-V": 9.1, "PW6B95-D3(BJ)": 4.6, "PBE0-D3(BJ)": 8.2, "r²SCAN-D4": 8.1}, {"member": "TaF5 + Al(CH3)3 → Ta(CH3)F4 + Al(CH3)2F", "note": "Its own record has doubts.", "ωB97M-V": -36.5, "PW6B95-D3(BJ)": -38.7, "PBE0-D3(BJ)": -35.0, "r²SCAN-D4": -31.9}, {"member": "TaF5 + Al(N(CH3)2)3 → Ta(N(CH3)2)F4 + Al(N(CH3)2)2F", "note": "Its own record has doubts.", "ωB97M-V": -52.8, "PW6B95-D3(BJ)": -57.3, "PBE0-D3(BJ)": -54.6, "r²SCAN-D4": -50.9}, {"member": "TaF5 + AlCl3 → TaClF4 + AlCl2F", "note": "Its own record has doubts.", "ωB97M-V": 8.3, "PW6B95-D3(BJ)": 4.5, "PBE0-D3(BJ)": 7.5, "r²SCAN-D4": 6.7}, {"member": "TaF5 + AlH(CH3)2 → TaHF4 + Al(CH3)2F", "note": "Its own record has doubts.", "ωB97M-V": -25.9, "PW6B95-D3(BJ)": -26.0, "PBE0-D3(BJ)": -23.3, "r²SCAN-D4": -18.2}, {"member": "TaF5 + AlH3 → TaHF4 + AlH2F", "note": "Its own record has doubts.", "ωB97M-V": -17.8, "PW6B95-D3(BJ)": -17.7, "PBE0-D3(BJ)": -14.9, "r²SCAN-D4": -9.7}, {"member": "TaF5 + AlI3 → TaF4I + AlFI2", "ωB97M-V": 17.0, "PW6B95-D3(BJ)": 13.6, "PBE0-D3(BJ)": 18.6, "r²SCAN-D4": 13.5}, {"member": "TaF5 + BBr3 → TaBrF4 + BBr2F", "note": "Its own record has doubts.", "ωB97M-V": -35.6, "PW6B95-D3(BJ)": -39.2, "PBE0-D3(BJ)": -35.1, "r²SCAN-D4": -36.0}, {"member": "TaF5 + BCl3 → TaClF4 + BCl2F", "note": "Its own record has doubts.", "ωB97M-V": -29.3, "PW6B95-D3(BJ)": -33.1, "PBE0-D3(BJ)": -29.6, "r²SCAN-D4": -29.9}, {"member": "TaF5 + BH3 → TaHF4 + BH2F", "ωB97M-V": 20.4, "PW6B95-D3(BJ)": 16.9, "PBE0-D3(BJ)": 18.8, "r²SCAN-D4": 29.2}, {"member": "TaF5 + CH3C(O)OH → Ta(CH3C(O)O)F4 + HF", "note": "Its own record has doubts.", "ωB97M-V": -18.1, "PW6B95-D3(BJ)": -15.4, "PBE0-D3(BJ)": -12.4, "r²SCAN-D4": -11.5}, {"member": "TaF5 + CH3CH(CH3)OH → Ta(CH3CH(CH3)O)F4 + HF", "note": "Its own record has doubts.", "ωB97M-V": 0.8, "PW6B95-D3(BJ)": -3.0, "PBE0-D3(BJ)": -1.1, "r²SCAN-D4": 6.0}, {"member": "TaF5 + CH3CH2OH → Ta(CH3CH2O)F4 + HF", "note": "Its own record has doubts.", "ωB97M-V": 5.2, "PW6B95-D3(BJ)": 1.1, "PBE0-D3(BJ)": 3.0, "r²SCAN-D4": 10.0}, {"member": "TaF5 + CH3OH → Ta(CH3O)F4 + HF", "note": "Its own record has doubts.", "ωB97M-V": 7.7, "PW6B95-D3(BJ)": 4.9, "PBE0-D3(BJ)": 6.3, "r²SCAN-D4": 11.8}, {"member": "TaF5 + CH3SH → Ta(CH3S)F4 + HF", "ωB97M-V": 66.7, "PW6B95-D3(BJ)": 58.4, "PBE0-D3(BJ)": 56.0, "r²SCAN-D4": 65.3}, {"member": "TaF5 + Ga(CH3)3 → Ta(CH3)F4 + Ga(CH3)2F", "ωB97M-V": 34.0, "PW6B95-D3(BJ)": 30.0, "PBE0-D3(BJ)": 33.3, "r²SCAN-D4": 36.4}, {"member": "TaF5 + GeH4 → TaHF4 + GeH3F", "ωB97M-V": 115.9, "PW6B95-D3(BJ)": 115.5, "PBE0-D3(BJ)": 118.2, "r²SCAN-D4": 127.1}, {"member": "TaF5 + H2O2 → Ta(OOH)F4 + HF", "ωB97M-V": 16.0, "PW6B95-D3(BJ)": 14.6, "PBE0-D3(BJ)": 17.0, "r²SCAN-D4": 13.8}, {"member": "TaF5 + HBr → TaBrF4 + HF", "ωB97M-V": 38.1, "PW6B95-D3(BJ)": 31.1, "PBE0-D3(BJ)": 29.1, "r²SCAN-D4": 37.3}, {"member": "TaF5 + HCOOH → Ta(HCOO)F4 + HF", "note": "Its own record has doubts.", "ωB97M-V": -2.6, "PW6B95-D3(BJ)": 0.6, "PBE0-D3(BJ)": 3.8, "r²SCAN-D4": 3.9}, {"member": "TaF5 + HCl → TaClF4 + HF", "ωB97M-V": 33.7, "PW6B95-D3(BJ)": 28.5, "PBE0-D3(BJ)": 26.6, "r²SCAN-D4": 33.4}, {"member": "TaF5 + HI → TaF4I + HF", "ωB97M-V": 53.8, "PW6B95-D3(BJ)": 43.9, "PBE0-D3(BJ)": 41.7, "r²SCAN-D4": 51.6}, {"member": "TaF5 + HN(CH3)2 → Ta(N(CH3)2)F4 + HF", "note": "Its own record has doubts.", "ωB97M-V": 49.9, "PW6B95-D3(BJ)": 46.1, "PBE0-D3(BJ)": 45.3, "r²SCAN-D4": 55.3}, {"member": "TaF5 + In(CH3)3 → Ta(CH3)F4 + In(CH3)2F", "note": "Its own record has doubts.", "ωB97M-V": 45.5, "PW6B95-D3(BJ)": 40.9, "PBE0-D3(BJ)": 43.6, "r²SCAN-D4": 44.2}, {"member": "TaF5 + N2H4 → Ta(NH2NH)F4 + HF", "note": "Its own record has doubts.", "ωB97M-V": 29.1, "PW6B95-D3(BJ)": 22.0, "PBE0-D3(BJ)": 23.2, "r²SCAN-D4": 31.0}, {"member": "TaF5 + PH3 → Ta(PH2)F4 + HF", "ωB97M-V": 133.2, "PW6B95-D3(BJ)": 126.0, "PBE0-D3(BJ)": 119.8, "r²SCAN-D4": 134.2}, {"member": "TaF5 + Si2Cl6 → Ta(SiCl3)F4 + SiCl3F", "ωB97M-V": 31.4, "PW6B95-D3(BJ)": 32.8, "PBE0-D3(BJ)": 40.7, "r²SCAN-D4": 39.0}, {"member": "TaF5 + Si2H6 → Ta(SiH3)F4 + SiH3F", "ωB97M-V": 44.4, "PW6B95-D3(BJ)": 45.1, "PBE0-D3(BJ)": 52.9, "r²SCAN-D4": 57.8}, {"member": "TaF5 + Si2H6 → TaHF4 + SiH3SiH2F", "ωB97M-V": 52.9, "PW6B95-D3(BJ)": 53.9, "PBE0-D3(BJ)": 57.4, "r²SCAN-D4": 64.2}, {"member": "TaF5 + SiCl(CH3)3 → TaClF4 + SiF(CH3)3", "ωB97M-V": -7.4, "PW6B95-D3(BJ)": -11.9, "PBE0-D3(BJ)": -6.8, "r²SCAN-D4": -9.7}, {"member": "TaF5 + SiCl4 → TaClF4 + SiCl3F", "ωB97M-V": -19.7, "PW6B95-D3(BJ)": -22.8, "PBE0-D3(BJ)": -18.6, "r²SCAN-D4": -22.7}, {"member": "TaF5 + SiH(CH3)3 → TaHF4 + SiF(CH3)3", "ωB97M-V": 14.2, "PW6B95-D3(BJ)": 16.4, "PBE0-D3(BJ)": 19.2, "r²SCAN-D4": 24.0}, {"member": "TaF5 + SiH2Cl2 → Ta(SiHCl2)F4 + HF", "ωB97M-V": 180.0, "PW6B95-D3(BJ)": 171.6, "PBE0-D3(BJ)": 164.9, "r²SCAN-D4": 184.6}, {"member": "TaF5 + SiH2Cl2 → TaClF4 + SiH2ClF", "ωB97M-V": -12.3, "PW6B95-D3(BJ)": -15.8, "PBE0-D3(BJ)": -11.5, "r²SCAN-D4": -13.8}, {"member": "TaF5 + SiH2Cl2 → TaHF4 + SiHCl2F", "ωB97M-V": 24.9, "PW6B95-D3(BJ)": 27.3, "PBE0-D3(BJ)": 29.9, "r²SCAN-D4": 33.7}, {"member": "TaF5 + SiH2I2 → TaF4I + SiH2FI", "ωB97M-V": -4.1, "PW6B95-D3(BJ)": -8.2, "PBE0-D3(BJ)": -1.4, "r²SCAN-D4": -6.2}, {"member": "TaF5 + SiH3N(CH3)2 → Ta(N(CH3)2)F4 + SiH3F", "note": "Its own record has doubts.", "ωB97M-V": -28.0, "PW6B95-D3(BJ)": -33.0, "PBE0-D3(BJ)": -27.3, "r²SCAN-D4": -25.8}, {"member": "TaF5 + SiH4 → Ta(SiH3)F4 + HF", "ωB97M-V": 175.5, "PW6B95-D3(BJ)": 168.9, "PBE0-D3(BJ)": 161.3, "r²SCAN-D4": 182.1}, {"member": "TaF5 + SiHCl3 → Ta(SiCl3)F4 + HF", "ωB97M-V": 179.9, "PW6B95-D3(BJ)": 171.1, "PBE0-D3(BJ)": 164.9, "r²SCAN-D4": 184.5}, {"member": "TaF5 + TiCl4 → TaClF4 + TiCl3F", "ωB97M-V": 4.7, "PW6B95-D3(BJ)": 7.1, "PBE0-D3(BJ)": 6.1, "r²SCAN-D4": 5.6}, {"member": "TaF5 + Zn(C2H5)2 → Ta(C2H5)F4 + Zn(C2H5)F", "ωB97M-V": 43.0, "PW6B95-D3(BJ)": 39.1, "PBE0-D3(BJ)": 41.6, "r²SCAN-D4": 45.7}], "agreement": {"margin": 4.0, "all methods": {"on_each_member's_sign": {"agree": 40, "disagree": 0, "too_close_to_tell": 4}, "on_each_pair's_order": {"agree": 853, "disagree": 10, "too_close_to_tell": 83}}, "PW6B95-D3(BJ) against ωB97M-V": {"on_each_member's_sign": {"agree": 41, "disagree": 0, "too_close_to_tell": 3}, "on_each_pair's_order": {"agree": 881, "disagree": 1, "too_close_to_tell": 64}, "mean_difference": -3.22, "mean_absolute_difference_as_percent_of_the_mean_size": 9.5, "mean_absolute_difference_in_changes_between_members_as_percent_of_their_mean_size": 6.3}, "PBE0-D3(BJ) against ωB97M-V": {"on_each_member's_sign": {"agree": 40, "disagree": 0, "too_close_to_tell": 4}, "on_each_pair's_order": {"agree": 870, "disagree": 6, "too_close_to_tell": 70}, "mean_difference": -1.41, "mean_absolute_difference_as_percent_of_the_mean_size": 10.5, "mean_absolute_difference_in_changes_between_members_as_percent_of_their_mean_size": 11.2}, "r²SCAN-D4 against ωB97M-V": {"on_each_member's_sign": {"agree": 42, "disagree": 0, "too_close_to_tell": 2}, "on_each_pair's_order": {"agree": 871, "disagree": 3, "too_close_to_tell": 72}, "mean_difference": 3.41, "mean_absolute_difference_as_percent_of_the_mean_size": 10.8, "mean_absolute_difference_in_changes_between_members_as_percent_of_their_mean_size": 9.0}}}, {"quantity": "the enthalpy of the fastest path's highest saddle over the free reactants at 298 K, in kJ/mol", "methods_and_checks": ["Single points in def2-TZVPD in PySCF, on ωB97X-D3(BJ) structures (or in a few cases ωB97X-V's) that the learned potential OrbMol-v2 proposed, with harmonic thermal terms. Each is one reaction of free molecules in the gas, which was listed by rule, and the pair may react faster in another way. Against measurements on small molecules, ωB97M-V missed three of our five marks. Its reaction enthalpies are off by 7 kJ/mol on average (8%) in 27 cases with no transition metal, which passed, and by 20 (24%) in 14 with one, which missed. Its 16 rates of abstraction are off threefold on average, which passed. Its 12 other rates are off twentyfold, and their changes between like cases by 106%, which missed. The worst are its only two of transition metals: Ti(NMe2)4 with NH3 is ten million times too slow, for no known reason, and Fe(CO)4 with H2, which changes spin, 20,000 times too fast. Its 20 activation energies are off by 7 kJ/mol (42%), which missed. In that order CCSD(T), which lacks that Ti case, is off by 6%, 16%, elevenfold, eightfold and 21%. Four more cases have no calculated rate. Nearly all the rates are of silanes and germanes, and none is of Mo, W, Ru, Rh or Ir, nor of an exchange between centres, a silylation, an addition to an oxo or a transfer of O."], "members": [{"member": "TaF5 + (CH3)2NNH2 → Ta(CH3N(CH3)NH)F4 + HF", "note": "Its own record has doubts.", "ωB97M-V": -2.6, "PW6B95-D3(BJ)": -2.4, "PBE0-D3(BJ)": -4.7, "r²SCAN-D4": -10.2}, {"member": "TaF5 + (CH3)3CNH2 → Ta((CH3)3CNH)F4 + HF", "note": "Its own record has doubts.", "ωB97M-V": 36.8, "PW6B95-D3(BJ)": 35.9, "PBE0-D3(BJ)": 39.9, "r²SCAN-D4": 42.1}, {"member": "TaF5 + Al(CH3)3 → Ta(CH3)F4 + Al(CH3)2F", "note": "Its own record has doubts.", "ωB97M-V": -83.4, "PW6B95-D3(BJ)": -82.5, "PBE0-D3(BJ)": -70.9, "r²SCAN-D4": -75.6}, {"member": "TaF5 + BBr3 → TaBrF4 + BBr2F", "note": "Its own record has doubts.", "ωB97M-V": -13.6, "PW6B95-D3(BJ)": -8.2, "PBE0-D3(BJ)": -4.2, "r²SCAN-D4": -7.0}, {"member": "TaF5 + BCl3 → TaClF4 + BCl2F", "note": "Its own record has doubts.", "ωB97M-V": -32.6, "PW6B95-D3(BJ)": -27.9, "PBE0-D3(BJ)": -24.8, "r²SCAN-D4": -29.6}, {"member": "TaF5 + CH3C(O)OH → Ta(CH3C(O)O)F4 + HF", "note": "Its own record has doubts.", "ωB97M-V": -24.2, "PW6B95-D3(BJ)": -19.1, "PBE0-D3(BJ)": -15.9, "r²SCAN-D4": -25.2}, {"member": "TaF5 + CH3CH(CH3)OH → Ta(CH3CH(CH3)O)F4 + HF", "note": "Its own record has doubts.", "ωB97M-V": -19.2, "PW6B95-D3(BJ)": -14.8, "PBE0-D3(BJ)": -16.7, "r²SCAN-D4": -23.0}, {"member": "TaF5 + CH3CH2OH → Ta(CH3CH2O)F4 + HF", "note": "Its own record has doubts.", "ωB97M-V": -16.7, "PW6B95-D3(BJ)": -12.2, "PBE0-D3(BJ)": -14.0, "r²SCAN-D4": -21.0}, {"member": "TaF5 + CH3OH → Ta(CH3O)F4 + HF", "note": "Its own record has doubts.", "ωB97M-V": -12.5, "PW6B95-D3(BJ)": -7.2, "PBE0-D3(BJ)": -9.9, "r²SCAN-D4": -17.2}, {"member": "TaF5 + GeH4 → TaHF4 + GeH3F", "ωB97M-V": 91.7, "PW6B95-D3(BJ)": 91.2, "PBE0-D3(BJ)": 94.9, "r²SCAN-D4": 94.8}, {"member": "TaF5 + H2O2 → Ta(OOH)F4 + HF", "ωB97M-V": 11.7, "PW6B95-D3(BJ)": 17.4, "PBE0-D3(BJ)": 14.0, "r²SCAN-D4": 2.3}, {"member": "TaF5 + HBr → TaBrF4 + HF", "ωB97M-V": 20.0, "PW6B95-D3(BJ)": 22.1, "PBE0-D3(BJ)": 15.5, "r²SCAN-D4": 9.3}, {"member": "TaF5 + HCOOH → Ta(HCOO)F4 + HF", "note": "Its own record has doubts.", "ωB97M-V": -15.5, "PW6B95-D3(BJ)": -10.4, "PBE0-D3(BJ)": -6.3, "r²SCAN-D4": -15.9}, {"member": "TaF5 + HCl → TaClF4 + HF", "ωB97M-V": 16.0, "PW6B95-D3(BJ)": 19.3, "PBE0-D3(BJ)": 12.7, "r²SCAN-D4": 5.4}, {"member": "TaF5 + HI → TaF4I + HF", "ωB97M-V": 36.1, "PW6B95-D3(BJ)": 35.6, "PBE0-D3(BJ)": 29.2, "r²SCAN-D4": 24.3}, {"member": "TaF5 + HN(CH3)2 → Ta(N(CH3)2)F4 + HF", "note": "Its own record has doubts.", "ωB97M-V": 38.3, "PW6B95-D3(BJ)": 38.7, "PBE0-D3(BJ)": 40.7, "r²SCAN-D4": 40.5}, {"member": "TaF5 + In(CH3)3 → Ta(CH3)F4 + In(CH3)2F", "note": "Its own record has doubts.", "ωB97M-V": -61.4, "PW6B95-D3(BJ)": -61.6, "PBE0-D3(BJ)": -47.9, "r²SCAN-D4": -58.6}, {"member": "TaF5 + N2H4 → Ta(NH2NH)F4 + HF", "note": "Its own record has doubts.", "ωB97M-V": 13.0, "PW6B95-D3(BJ)": 12.5, "PBE0-D3(BJ)": 8.8, "r²SCAN-D4": 1.1}, {"member": "TaF5 + PH3 → Ta(PH2)F4 + HF", "ωB97M-V": 116.7, "PW6B95-D3(BJ)": 115.5, "PBE0-D3(BJ)": 103.0, "r²SCAN-D4": 104.4}, {"member": "TaF5 + Si2Cl6 → Ta(SiCl3)F4 + SiCl3F", "ωB97M-V": 115.6, "PW6B95-D3(BJ)": 106.8, "PBE0-D3(BJ)": 123.2, "r²SCAN-D4": 117.8}, {"member": "TaF5 + Si2H6 → Ta(SiH3)F4 + SiH3F", "ωB97M-V": 101.5, "PW6B95-D3(BJ)": 88.7, "PBE0-D3(BJ)": 98.1, "r²SCAN-D4": 95.4}, {"member": "TaF5 + Si2H6 → TaHF4 + SiH3SiH2F", "ωB97M-V": 64.4, "PW6B95-D3(BJ)": 62.0, "PBE0-D3(BJ)": 67.4, "r²SCAN-D4": 67.0}, {"member": "TaF5 + SiCl(CH3)3 → TaClF4 + SiF(CH3)3", "ωB97M-V": 21.3, "PW6B95-D3(BJ)": 23.9, "PBE0-D3(BJ)": 33.1, "r²SCAN-D4": 28.2}, {"member": "TaF5 + SiCl4 → TaClF4 + SiCl3F", "ωB97M-V": 48.5, "PW6B95-D3(BJ)": 48.4, "PBE0-D3(BJ)": 56.4, "r²SCAN-D4": 51.9}, {"member": "TaF5 + SiH(CH3)3 → TaHF4 + SiF(CH3)3", "ωB97M-V": 40.8, "PW6B95-D3(BJ)": 41.3, "PBE0-D3(BJ)": 45.4, "r²SCAN-D4": 44.3}, {"member": "TaF5 + SiH2Cl2 → Ta(SiHCl2)F4 + HF", "ωB97M-V": 173.8, "PW6B95-D3(BJ)": 163.1, "PBE0-D3(BJ)": 158.0, "r²SCAN-D4": 158.6}, {"member": "TaF5 + SiH2Cl2 → TaClF4 + SiH2ClF", "ωB97M-V": 27.8, "PW6B95-D3(BJ)": 28.3, "PBE0-D3(BJ)": 35.7, "r²SCAN-D4": 31.4}, {"member": "TaF5 + SiH2Cl2 → TaHF4 + SiHCl2F", "ωB97M-V": 58.9, "PW6B95-D3(BJ)": 55.7, "PBE0-D3(BJ)": 59.4, "r²SCAN-D4": 56.2}, {"member": "TaF5 + SiH2I2 → TaF4I + SiH2FI", "ωB97M-V": 38.4, "PW6B95-D3(BJ)": 34.4, "PBE0-D3(BJ)": 43.4, "r²SCAN-D4": 41.5}, {"member": "TaF5 + SiH3N(CH3)2 → Ta(N(CH3)2)F4 + SiH3F", "note": "Its own record has doubts.", "ωB97M-V": -31.3, "PW6B95-D3(BJ)": -29.6, "PBE0-D3(BJ)": -19.6, "r²SCAN-D4": -24.4}, {"member": "TaF5 + SiH4 → Ta(SiH3)F4 + HF", "ωB97M-V": 185.1, "PW6B95-D3(BJ)": 177.4, "PBE0-D3(BJ)": 167.8, "r²SCAN-D4": 174.2}, {"member": "TaF5 + SiHCl3 → Ta(SiCl3)F4 + HF", "ωB97M-V": 174.9, "PW6B95-D3(BJ)": 164.1, "PBE0-D3(BJ)": 159.3, "r²SCAN-D4": 159.7}], "agreement": {"margin": 4.0, "all methods": {"on_each_member's_sign": {"agree": 29, "disagree": 0, "too_close_to_tell": 3}, "on_each_pair's_order": {"agree": 458, "disagree": 2, "too_close_to_tell": 36}}, "PW6B95-D3(BJ) against ωB97M-V": {"on_each_member's_sign": {"agree": 31, "disagree": 0, "too_close_to_tell": 1}, "on_each_pair's_order": {"agree": 471, "disagree": 0, "too_close_to_tell": 25}, "mean_difference": -0.372, "mean_absolute_difference_as_percent_of_the_mean_size": 6.7, "mean_absolute_difference_in_changes_between_members_as_percent_of_their_mean_size": 7.5}, "PBE0-D3(BJ) against ωB97M-V": {"on_each_member's_sign": {"agree": 31, "disagree": 0, "too_close_to_tell": 1}, "on_each_pair's_order": {"agree": 460, "disagree": 1, "too_close_to_tell": 35}, "mean_difference": 1.65, "mean_absolute_difference_as_percent_of_the_mean_size": 13.0, "mean_absolute_difference_in_changes_between_members_as_percent_of_their_mean_size": 12.8}, "r²SCAN-D4 against ωB97M-V": {"on_each_member's_sign": {"agree": 29, "disagree": 0, "too_close_to_tell": 3}, "on_each_pair's_order": {"agree": 462, "disagree": 1, "too_close_to_tell": 33}, "mean_difference": -2.36, "mean_absolute_difference_as_percent_of_the_mean_size": 11.6, "mean_absolute_difference_in_changes_between_members_as_percent_of_their_mean_size": 11.3}}}]}